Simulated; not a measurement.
{"formula": "MgZn2TeO6", "space_group": "C2/c", "property": "phonon spectrum", "method": {"name": "harmonic phonons by finite displacements in r²SCAN", "program": "The DFT code for the forces and phonopy 4.13 for the interpolation, with our own scripts for the force constants and sums", "known_error": "In our tests of r²SCAN on insulators without moments, the highest optical frequency at Γ, without any longitudinal shift, was typically 1.3% from the measured one (91 crystals) and the entropy at 298 K 1.2% (62), with nine in ten within about 6 and 4%, but one soft polar mode was 30% too low."}, "notes": ["The force constants are from frozen waves at 6 distinct wavevectors, on a superlattice that is at least 10 Å across.", "The LO–TO splitting is from Born charges and ε∞ found by perturbation theory with r²SCAN.", "The optical frequencies at Γ are without the shift of the longitudinal modes.", "The sums over the modes are given whether or not the crystal survives to each temperature, and leave out anharmonicity and thermal expansion.", "An instability between the calculated wavevectors could be missed, as could a weak one to a uniform strain.", "The Debye temperature is that of a Debye spectrum with the same mean frequency, and can lie far from the usual one, which rests on the sound waves.", "The dispersion's lines are in the reciprocal axes of the conventional cell, and run from Γ up to the wave that doubles the primitive cell. A point with * is interpolated, which is least sure for the lowest branches, and can make a real mode imaginary. At ζ = 0 the longitudinal modes have their shift for that direction.", "Wavevectors q are in the reciprocal axes of the conventional cell.", "The values leave out spin–orbit coupling.", "The remaining notes are on the crystal's structure and ground state.", "The gap in r²SCAN is typically 20 to 30% too narrow, by our tests."], "structure": {"cell": {"a": 9.642, "b": 8.989, "c": 5.307, "beta": 97.73}, "sites": [["Mg", "4e", 0, 0.0862, 0.25], ["Zn", "8f", 0.1866, 0.4026, 0.2977], ["Te", "4e", 0, 0.7377, 0.25], ["O", "8f", 0.1047, 0.2463, 0.0799], ["O", "8f", 0.1086, 0.0973, 0.6258], ["O", "8f", 0.1258, 0.406, 0.6387]], "relaxed_in": "r²SCAN", "starting_structure": "a guess, made by putting other elements into another crystal's structure, and relaxing or resizing it with learned potentials"}, "values": {"has_imaginary_modes": false, "highest_frequency_cm-1": 783, "optical_frequencies_at_gamma_cm-1": [92, 115, 124, 132, 137, 141, 151, 155, 161, 169, 183, 192, 225, 228, 232, 234, 246, 247, 253, 269, 282, 298, 325, 345, 345, 347, 359, 363, 371, 382, 420, 424, 425, 453, 461, 463, 465, 480, 512, 519, 526, 536, 537, 540, 576, 598, 599, 611, 644, 647, 661, 682, 685, 719, 731, 733, 735], "highest_longitudinal_frequency_at_gamma_cm-1": 783, "frequencies_at_zone_boundary_cm-1": {"q = (1, 0, 0)": [62, 63, 91, 112, 119, 120, 141, 150, 153, 154, 155, 164, 193, 193, 194, 202, 224, 233, 236, 239, 247, 254, 260, 286, 316, 320, 334, 335, 339, 349, 354, 366, 382, 422, 426, 432, 462, 468, 470, 479, 490, 497, 511, 522, 528, 552, 567, 572, 601, 603, 618, 629, 645, 696, 698, 702, 721, 728, 749, 755], "q = (1/2, 1/2, 0)": [68, 74, 88, 92, 119, 122, 137, 138, 151, 154, 160, 172, 176, 189, 191, 195, 219, 229, 236, 236, 250, 259, 266, 284, 317, 327, 338, 342, 348, 350, 359, 372, 390, 410, 416, 442, 455, 468, 469, 488, 488, 505, 517, 531, 535, 546, 556, 574, 587, 623, 625, 644, 653, 679, 698, 699, 722, 732, 737, 755], "q = (0, 0, 1/2)": [90, 90, 100, 100, 121, 121, 131, 131, 146, 146, 159, 159, 166, 166, 190, 190, 207, 207, 248, 248, 271, 271, 282, 282, 306, 306, 312, 312, 362, 362, 365, 365, 407, 407, 435, 435, 472, 472, 477, 477, 508, 508, 517, 517, 548, 548, 565, 565, 598, 598, 626, 626, 663, 663, 690, 690, 733, 733, 754, 754], "q = (1/2, 1/2, 1/2)": [90, 93, 112, 112, 118, 122, 124, 134, 144, 149, 153, 160, 178, 183, 194, 202, 213, 219, 242, 242, 266, 267, 283, 286, 289, 292, 312, 324, 350, 364, 365, 370, 404, 406, 438, 439, 450, 469, 478, 483, 506, 508, 519, 521, 540, 544, 562, 570, 587, 605, 620, 634, 663, 671, 693, 702, 726, 739, 741, 754], "q = (1, 0, 1/2)": [102, 102, 104, 104, 131, 131, 133, 133, 141, 141, 157, 157, 184, 184, 196, 196, 220, 220, 252, 252, 268, 268, 272, 272, 294, 294, 315, 315, 359, 359, 369, 369, 403, 403, 436, 436, 454, 454, 481, 481, 503, 503, 518, 518, 542, 542, 573, 573, 595, 595, 614, 614, 676, 676, 705, 705, 727, 727, 748, 748]}, "dispersion_cm-1": {"(ζ, 0, 0)": {"ζ = 0": [0, 0, 0, 92, 121, 124, 132, 137, 151, 155, 157, 161, 169, 192, 214, 225, 228, 234, 234, 246, 247, 253, 270, 282, 298, 326, 345, 345, 347, 359, 363, 371, 382, 420, 424, 425, 457, 461, 465, 480, 493, 512, 519, 530, 536, 537, 540, 576, 598, 611, 644, 647, 661, 682, 684, 691, 719, 733, 735, 762], "ζ = 1/2*": [44, 45, 99, 103, 119, 121, 128, 136, 147, 150, 160, 161, 188, 194, 202, 210, 224, 232, 235, 242, 252, 255, 267, 284, 303, 323, 335, 345, 347, 357, 357, 368, 381, 420, 423, 430, 461, 463, 468, 480, 491, 506, 514, 525, 532, 543, 549, 584, 591, 613, 632, 643, 645, 690, 692, 698, 719, 732, 740, 761], "ζ = 1": [62, 63, 91, 112, 119, 120, 141, 150, 153, 154, 155, 164, 193, 193, 194, 202, 224, 233, 236, 239, 247, 254, 260, 286, 316, 320, 334, 335, 339, 349, 354, 366, 382, 422, 426, 432, 462, 468, 470, 479, 490, 497, 511, 522, 528, 552, 567, 572, 601, 603, 618, 629, 645, 696, 698, 702, 721, 728, 749, 755]}, "(0, ζ, 0)": {"ζ = 0": [0, 0, 0, 92, 115, 124, 132, 137, 141, 151, 155, 164, 169, 183, 193, 225, 232, 234, 235, 246, 249, 253, 269, 282, 309, 325, 345, 345, 347, 359, 363, 371, 383, 420, 424, 436, 453, 463, 465, 480, 487, 519, 526, 534, 536, 537, 576, 598, 599, 611, 612, 647, 658, 661, 685, 713, 719, 731, 735, 749], "ζ = 1/2*": [49, 70, 87, 109, 118, 120, 128, 130, 146, 154, 163, 164, 176, 189, 193, 211, 222, 229, 235, 243, 245, 254, 261, 286, 317, 336, 337, 339, 345, 350, 356, 371, 390, 412, 416, 443, 455, 465, 466, 489, 495, 505, 514, 524, 544, 554, 555, 583, 602, 607, 616, 642, 647, 679, 693, 712, 720, 732, 742, 749], "ζ = 1": [62, 63, 91, 112, 119, 120, 141, 150, 153, 154, 155, 164, 193, 193, 194, 202, 224, 233, 236, 239, 247, 254, 260, 286, 316, 320, 334, 335, 339, 349, 354, 366, 382, 422, 426, 432, 462, 468, 470, 479, 490, 497, 511, 522, 528, 552, 567, 572, 601, 603, 618, 629, 645, 696, 698, 702, 721, 728, 749, 755]}, "(0, 0, ζ)": {"ζ = 0": [0, 0, 0, 92, 115, 124, 132, 137, 148, 151, 155, 161, 169, 189, 192, 225, 228, 232, 234, 246, 247, 253, 270, 282, 298, 326, 345, 347, 348, 359, 363, 382, 385, 420, 424, 425, 458, 461, 465, 480, 512, 519, 526, 536, 537, 540, 565, 576, 598, 603, 611, 644, 647, 661, 682, 710, 719, 733, 735, 778], "ζ = 1/4*": [46, 59, 94, 96, 117, 123, 132, 134, 145, 148, 149, 162, 164, 176, 189, 205, 210, 228, 241, 248, 257, 264, 279, 289, 300, 304, 325, 335, 352, 362, 364, 389, 393, 410, 429, 430, 464, 467, 471, 479, 506, 519, 519, 528, 539, 551, 561, 572, 596, 603, 616, 633, 658, 661, 687, 703, 719, 736, 741, 771], "ζ = 1/2": [90, 90, 100, 100, 121, 121, 131, 131, 146, 146, 159, 159, 166, 166, 190, 190, 207, 207, 248, 248, 271, 271, 282, 282, 306, 306, 312, 312, 362, 362, 365, 365, 407, 407, 435, 435, 472, 472, 477, 477, 508, 508, 517, 517, 548, 548, 565, 565, 598, 598, 626, 626, 663, 663, 690, 690, 733, 733, 754, 754]}}, "density_of_states": {"bin_width_cm-1": 40, "percent_of_modes": [0, 2, 6, 10, 7, 6, 7, 6, 6, 5, 5, 5, 6, 6, 4, 5, 3, 4, 6, 0]}, "mean_frequency_cm-1": 382, "mean_frequency_by_element_cm-1": {"Mg": 332, "Zn": 190, "Te": 261, "O": 474}, "debye_temperature_of_the_mean_frequency_K": 732, "widest_gap_cm-1": 7, "branch_groups": [{"branches": 36, "range_cm-1": [0, 443], "kinetic_energy_percent": {"O": 39, "Zn": 32, "Mg": 15, "Te": 14}}, {"branches": 24, "range_cm-1": [450, 783], "kinetic_energy_percent": {"O": 91}}], "zero_point_energy_meV_per_atom": 71.0, "vibrational_free_energy_meV_per_atom": {"50 K": 71, "100 K": 70, "200 K": 62, "298 K": 47, "600 K": -34, "1000 K": -196}, "vibrational_entropy_J_per_K_mol_atoms": {"50 K": 1.0, "100 K": 4.1, "200 K": 11.3, "298 K": 17.9, "600 K": 32.6, "1000 K": 44.7}, "isochoric_heat_capacity_J_per_K_mol_atoms": {"50 K": 2.4, "100 K": 7.0, "200 K": 14.3, "298 K": 18.5, "600 K": 22.9, "1000 K": 24.2}, "isochoric_specific_heat_at_298_K_J_per_g_K": 0.488, "mean_on_site_force_constant_N_per_m": {"Mg": 177, "Zn": 180, "Te": 747, "O": 243}, "rms_displacement_along_one_axis_at_298_K_Å": {"Mg": 0.076, "Zn": 0.079, "Te": 0.057, "O": 0.08}, "rms_displacement_along_one_axis_at_0_K_Å": {"Mg": 0.05, "Zn": 0.041, "Te": 0.028, "O": 0.054}, "rms_displacement_by_axis_at_298_K_Å": {"Mg": {"a": 0.09, "b": 0.069, "c": 0.067}, "Zn": {"a": 0.079, "b": 0.08, "c": 0.078}, "Te": {"a": 0.062, "b": 0.056, "c": 0.054}, "O": {"a": 0.085, "b": 0.078, "c": 0.075}}}, "ground_state": {"method": "r²SCAN", "program": "dft", "energy_above_hull_meV_per_atom": 0, "magnetic_order": "none"}, "notes_on_the_results": {"notes": ["The zone's boundary is listed only where a wave doubles the cell. The softest mode there has 38% of its kinetic energy on Zn, 34% on Te and 22% on O, and moves the atoms mostly along c."]}, "run_times": {"this_property": ["r²SCAN single point, 35 runs (20 atoms, 64 k-points): 22 to 34 s each on 4 vCPUs (AMD EPYC), summing to 18 min.", "r²SCAN single point, 107 runs (40 atoms, 32 k-points): 14 to 29 s each on 16 vCPUs, summing to 32 min.", "r²SCAN DFPT permittivity and Born charges with their ground state (20 atoms, 64 k-points, further k-points of its own for the field's response): 29 s on 16 vCPUs (AMD EPYC).", "phonopy, phonon spectrum and thermal properties from given force constants (20 atoms): 7 s on 4 vCPUs (AMD EPYC).", "phonopy, phonon density of states from given force constants (20 atoms): 4 s on 4 vCPUs (AMD EPYC).", "phonopy, phonon dispersion from given force constants (20 atoms): 3 s on 4 vCPUs (AMD EPYC).", "Together these used 9.7 vCPU-hours."]}}